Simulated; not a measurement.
{"formula": "KCmS4", "space_group": "P4/nbm", "property": "orbital make-up of the electronic states", "method": {"name": "r²SCAN, with Löwdin's projections of the states", "program": "our DFT code", "known_error": "In our tests on 61 crystals, our DFT code and VASP agreed within 0.05 eV on a centre and 1 point on a share nine times in ten, but another choice of orbitals often changes a share by 10 to 60% of itself, and typically moves a centre by 0.1 eV, or by 0.3 for an early metal's d and 0.7 for a metal's p."}, "notes": ["Our DFT code projects the states on free atoms' orbitals, made orthogonal by Löwdin's method, and our own script averages over energy, so counts and shares are approximate.", "A shell's centre is the mean energy of the middle 80% of its filled states, over all its element's atoms, and its marks are the means around their 10% and 90% points. Its count includes its share of the bonds, so a formally empty shell has one too.", "Energies are from the valence-band top, and states are counted down to −12 eV, or −17 for K 3p, Cm 6d and S 3p. A shell may have gaps between its marks, so its centre is a mean and needn't be a level. Weight in a distant band can pull a mark far out, and the centre too.", "In reality the 5f states of Cm are much changed by spin–orbit coupling and by correlation, which are left out, so their figures are only a rough guide.", "The shares of the highest filled and the lowest empty state are means over any states that are degenerate with them. Those within 0.3 eV can differ, since a flatter band nearby can outweigh that state.", "The rest of the states lies in shells that aren't named, such as most elements' outer s, or in no orbital, as between the atoms. Most metals' empty p shells aren't projected on, so their neighbours' counts and shares take in part of that weight.", "The d shell of Cm is wide enough to take in part of the neighbours' states, so its weight in the filled states can be too high.", "The remaining notes are on the crystal's structure and ground state.", "Nearly all the compounds of Cm from which the hull is built are copies of like elements' compounds, so a missing competing phase is likelier than usual.", "The gap in r²SCAN is typically 20 to 30% too narrow, by our tests.", "r²SCAN can choose the wrong magnetic order, or give one to a crystal that really has none."], "structure": {"origin_choice": 2, "cell": {"a": 6.005, "c": 7.973}, "sites": [["K", "2a", 0.25, 0.25, 0], ["Cm", "2b", 0.25, 0.25, 0.5], ["S", "8m", 0.1261, 0.8739, 0.2907]], "relaxed_in": "r²SCAN", "starting_structure": "a guess, made by putting other elements into another crystal's structure, with its cell estimated from like compounds, by learned potentials and a fit to DFT's volumes"}, "values": {"filled_shells": {"K 3p": {"electrons_per_atom": 6.0, "centre_eV": -13.93, "lower_mark_eV": -14.0, "upper_mark_eV": -13.9}, "Cm 6d": {"electrons_per_atom": 1.9, "centre_eV": null, "lower_mark_eV": null, "upper_mark_eV": -1.2}, "Cm 5f": {"electrons_per_atom": 7.1, "centre_eV": -2.96, "lower_mark_eV": -3.5, "upper_mark_eV": -2.4}, "S 3p": {"electrons_per_atom": 4.5, "centre_eV": -3.3, "lower_mark_eV": -6.4, "upper_mark_eV": -1.0}}, "shares_within_0.3_eV_of_the_valence_band_top_percent": {"S 3p": 79, "Cm 5f": 14, "Cm 6d": 6, "the rest": 1}, "shares_within_0.3_eV_of_the_conduction_band_bottom_percent": {"S 3p": 39, "Cm 5f": 24, "Cm 6d": 20, "the rest": 17}, "shares_of_the_highest_filled_state_percent": {"S 3p": 79, "Cm 5f": 16, "Cm 6d": 4, "the rest": 1}, "shares_of_the_lowest_empty_state_percent": {"S 3p": 38, "Cm 6d": 26, "Cm 5f": 14, "the rest": 22}}, "ground_state": {"method": "r²SCAN", "program": "our DFT code", "energy_above_hull_meV_per_atom": 7, "magnetic_order": "antiferromagnetic"}, "notes_on_the_results": {"notes": ["Part of Cm 6d lies far down, among the s bands, which pull its lower mark down to −13.3 eV, and can pull its centre too, which comes out at −4.47 eV, so neither is given as a value.", "The highest energy at which K 3p holds most of the states is −13.83 eV, and the next band begins 2.15 eV above that."]}, "run_times": {"this_property": ["Our DFT code, r²SCAN single point with density of states (12 atoms, 4×4×4 k-mesh, 567-point k-mesh for the density of states, spin-polarised): 60 s on 16 vCPUs (Intel Xeon)."]}}